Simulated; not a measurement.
{"property": "energy of slip along a plane", "host": "Si", "host_structure": "diamond-cubic", "slip": "slip by 1/6[1 1 -2] on (1 1 1), in the glide set", "condition": "10×10²⁰ free holes per cm³", "series": ["The slip by 1/6[1 1 -2] on (1 1 1), in the glide set in diamond-cubic Si, by free carriers"], "definition": "It's the generalised stacking-fault energy: the excess over the perfect crystal, for each unit of area, as the crystal above a plane slips on that below. Its highest value is the unstable fault energy, and isn't a dislocation's Peierls barrier. On the straight path the atoms and the cell relax only along the normal. No atom relaxes along the vector, and the plane keeps its smallest cell, so a lower route may exist. The carriers have a uniform background of opposite charge in place of dopants, in the neutral crystal's lattice. The smearing weakens their binding, and a deep level can draw only on the carriers of this short cell.", "method": "r²SCAN, with plane waves and PAW, in a leaning periodic cell of 14 atoms with no vacuum, and one slip plane in its 22 Å. The learned potential PET-MAD mapped 99 shifts, up to 0.8 Å to either side of the straight path, in the unstrained neutral crystal. It found no route over 4% lower, and r²SCAN's top fell by under 2% when it was shaken and freed sideways. The plane waves faded out smoothly about a cutoff of 300 eV, with Gaussian smearing of 0.1 eV, and energies are taken to zero width. It was relaxed on 10×10×1 (generalised) k-points, and its energy is on 21×21×2 (generalised). The DFT code's search for lower electronic states ran on each final structure, and included magnetic ones. HSE06, PBEsol and LDA repeated the highest points and the end as single points on r²SCAN's structures, at 300, 300 and 300 eV. The structures were scaled by 0.998 for PBEsol and 0.992 for LDA, which brings the pure host to that functional's own volume. HSE06 took the coarser mesh, and its energies add r²SCAN's change from that to the finer one. There is no spin–orbit coupling, and no vibration or temperature. Neighbours are listed out to 2.88 Å, or to 1.22 times the nearest one's distance if that is more.", "known_errors": "The energy of slip hasn't been checked against measurements. Cells half as long again moved six curves' tops by 0.3% on average. A search on a wider grid, with about four times the points, found no lower unbroken path for any of 20 curves drawn at random. The effect of strain or of carriers hasn't been checked against measurements.", "geometry_r2SCAN": {"vector_in_the_printed_cells_ang": [1.925, 1.111, 0.0], "its_length_ang": 2.223, "gap_between_the_atomic_planes_ang": 0.786}, "straight_path": {"highest_energy_mJ_per_m2": {"r2SCAN": 1603, "HSE06": 1588, "PBEsol": 1512, "LDA": 1538}, "agreement": "The methods agree on the sign. They span 91, or 6% of their mean size.", "its_share_of_the_vector": 0.5, "steepest_slope_r2SCAN_GPa": 22.19, "curve_r2SCAN": {"share_of_the_vector": [0.1, 0.2, 0.3, 0.4, 0.5, 0.6, 0.7, 0.8, 0.9, 1.0], "energy_mJ_per_m2": [269, 749, 1183, 1480, 1603, 1496, 1201, 772, 302, 44.0], "restoring_stress_GPa": [19.85, 21.66, 16.71, 9.92, 0.36, -9.63, -16.67, -21.18, -19.2, 0.0], "expansion_along_the_normal_ang": [0.08, 0.15, 0.21, 0.25, 0.27, 0.26, 0.22, 0.17, 0.11, 0.04], "shortest_distance_across_the_plane_ang": ["Si–Si 2.29", "Si–Si 2.26", "Si–Si 2.25", "Si–Si 2.25", "Si–Si 2.25", "Si–Si 2.25", "Si–Si 2.25", "Si–Si 2.26", "Si–Si 2.29", "Si–Si 2.36"]}, "at_the_highest_point_r2SCAN": {"on_the_coarser_mesh_mJ_per_m2": 1617, "nearest_inequivalent_atoms": [{"element": "Si", "height_ang": -3.69, "neighbours_ang": "3 Si at 2.354, 1 Si at 2.359"}, {"element": "Si", "height_ang": -2.91, "neighbours_ang": "1 Si at 2.334, 3 Si at 2.354"}, {"element": "Si", "height_ang": -0.58, "neighbours_ang": "2 Si at 2.247, 1 Si at 2.334"}], "cell_ang": [[3.85, 0.0, 0.0], [1.925, 3.334, 0.0], [-0.962, 1.667, 22.278]], "atoms_ang": ["Si 1.925 1.111 0.227", "Si 1.925 1.111 2.585", "Si 3.850 2.223 3.363", "Si 3.850 2.223 5.721", "Si 1.925 3.334 6.497", "Si 1.925 3.334 8.831", "Si 2.887 1.667 9.990", "Si 2.887 1.667 12.324", "Si 0.962 2.778 13.100", "Si 0.962 2.778 15.459", "Si 2.887 3.890 16.236", "Si 2.887 3.890 18.594", "Si 2.887 1.667 19.371", "Si 2.887 1.667 21.729"]}}, "energy_at_the_straight_path's_end_mJ_per_m2": {"r2SCAN": 44.0, "HSE06": 39.6, "PBEsol": 24.6, "LDA": 26.0}, "perfect_crystal_r2SCAN": {"space_group": "Fd-3m (227)", "unstrained_cell_to_which_the_indices_refer": {"a_ang": 5.444, "b_ang": 5.444, "c_ang": 5.444, "alpha": 90.0, "beta": 90.0, "gamma": 90.0}, "bulk_modulus_at_fixed_shape_and_sites_GPa": 97, "unstrained_gap_eV": 0.77, "atoms": [{"element": "Si", "neighbours_ang": "4 Si at 2.358", "bader_charge_e": 0.02}]}, "run_times": ["r²SCAN relaxation of the perfect crystal, in the DFT code (2 atoms): 6 s on 8 vCPUs (AMD EPYC).", "a search of paths of slip on the learned potential PET-MAD (8 atoms): 19 s on 16 vCPUs (AMD EPYC).", "r²SCAN single points of the perfect crystal, in the DFT code (14 atoms): 32 s on 8 vCPUs (AMD EPYC).", "r²SCAN relaxations and single points along a slip, in the DFT code, 2 runs (14 atoms): 42 to 275 s each on 16 vCPUs (AMD EPYC).", "HSE06 single points on r²SCAN's structures, in the DFT code (14 atoms): 20 s on one H200.", "PBEsol search for the perfect crystal's volume, in the DFT code (2 atoms): 4 s on 8 vCPUs (AMD EPYC).", "PBEsol single points on r²SCAN's structures, in the DFT code (14 atoms): 28 s on 16 vCPUs (AMD EPYC).", "LDA search for the perfect crystal's volume, in the DFT code (2 atoms): 4 s on 8 vCPUs (AMD EPYC).", "LDA single points on r²SCAN's structures, in the DFT code (14 atoms): 23 s on 16 vCPUs (AMD EPYC)."]}